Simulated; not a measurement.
{"formula": "In4B6O15", "space_group": "R3", "property": "orbital make-up of the electronic states", "method": {"name": "r²SCAN, with Löwdin's projections of the states", "program": "our DFT code", "known_error": "In our tests on 61 crystals, our DFT code and VASP agreed within 0.05 eV on a centre and 1 point on a share nine times in ten, but another choice of orbitals often changes a share by 10 to 60% of itself, and typically moves a centre by 0.1 eV, or by 0.3 for an early metal's d and 0.7 for a metal's p."}, "notes": ["Our DFT code projects the states on free atoms' orbitals, made orthogonal by Löwdin's method, and our own script averages over energy, so counts and shares are approximate.", "A shell's centre is the mean energy of the middle 80% of its filled states, over all its element's atoms, and its marks are the means around their 10% and 90% points. Its count includes its share of the bonds, so a formally empty shell has one too.", "What a shell has below the lowest energy that is counted, as in the 2s bands of N, O and F, is left out, so its count can be short.", "Energies are from the valence-band top, and states are counted down to −12 eV, or −17 for In 5s. A shell may have gaps between its marks, so its centre is a mean and needn't be a level. Weight in a distant band can pull a mark far out, and the centre too.", "The shares of the highest filled and the lowest empty state are means over any states that are degenerate with them. Those within 0.3 eV can differ, since a flatter band nearby can outweigh that state.", "The rest of the states lies in shells that aren't named, such as most elements' outer s, or in no orbital, as between the atoms.", "These states are calculated without spin–orbit coupling, which would split In 5p.", "The remaining notes are on the crystal's structure and ground state.", "The gap in r²SCAN is typically 20 to 30% too narrow, by our tests."], "structure": {"cell": {"a": 13.006, "c": 6.748}, "sites": [["In", "3a", 0, 0, 0], ["In", "9b", 0.0396, 0.7803, 0.0624], ["B", "9b", 0.1783, 0.051, 0.3234], ["B", "9b", 0.1884, 0.7168, 0.3219], ["O", "9b", 0.0447, 0.1476, 0.2064], ["O", "9b", 0.0753, 0.6871, 0.276], ["O", "9b", 0.1483, 0.1262, 0.8433], ["O", "9b", 0.1599, 0.0493, 0.5267], ["O", "9b", 0.1837, 0.7878, 0.9009]], "relaxed_in": "r²SCAN", "starting_structure": "a guess, made by putting other elements into another crystal's structure, and relaxing or resizing it with learned potentials"}, "values": {"filled_shells": {"In 5s": {"electrons_per_atom": 0.5, "centre_eV": -5.48, "lower_mark_eV": -7.5, "upper_mark_eV": -2.4}, "In 5p": {"electrons_per_atom": 0.7, "centre_eV": -4.05, "lower_mark_eV": -6.5, "upper_mark_eV": -1.4}, "B 2p": {"electrons_per_atom": 1.0, "centre_eV": -4.47, "lower_mark_eV": -7.0, "upper_mark_eV": -2.5}, "O 2p": {"electrons_per_atom": 4.9, "centre_eV": -2.78, "lower_mark_eV": -6.5, "upper_mark_eV": -0.6}}, "shares_within_0.3_eV_of_the_valence_band_top_percent": {"O 2p": 96, "B 2p": 1, "the rest": 3}, "shares_within_0.3_eV_of_the_conduction_band_bottom_percent": {"In 5s": 48, "O 2p": 9, "In 5p": 4, "B 2p": 3, "the rest": 36}, "shares_of_the_highest_filled_state_percent": {"O 2p": 96, "B 2p": 1, "the rest": 3}, "shares_of_the_lowest_empty_state_percent": {"In 5s": 51, "O 2p": 7, "B 2p": 2, "In 5p": 1, "the rest": 39}}, "ground_state": {"method": "r²SCAN", "program": "our DFT code", "energy_above_hull_meV_per_atom": 100, "magnetic_order": "none"}, "run_times": {"this_property": ["Our DFT code, r²SCAN single point with density of states (25 atoms, 5×5×5 k-mesh, 10×10×10 k-mesh for the density of states): 69 s on 16 vCPUs (AMD EPYC)."]}}